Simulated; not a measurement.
{"series": "Single impacts of Ar on α-quartz SiO₂(0001) with 9.7 geminal silanols per nm², after adding 2.8 HF per nm², along the normal, aimed at a point 0.1 Å from the highest Si atom", "what_changes": "the impact's energy", "about": "These values are gathered from the members' own records, and the series may have further members that aren't given here. A pair of members is compared in the methods that have both. The methods disagree on it if two put it in opposite orders, each by more than any stated margin, and it's otherwise too close to tell if one is within that margin. Signs are counted likewise. A percentage is null where the mean size is within the margin. Agreement between methods doesn't show that they're right.", "quantities": [{"quantity": "the share of its energy that the projectile takes away, in %", "methods_and_checks": ["Each value is from one trajectory of a neutral atom into a slab at rest, by Born–Oppenheimer dynamics in VASP in the functional that is named. It hasn't been checked against measurements. The periodic cells are small, which can change what leaves and the damage. Such cells were tested against much larger ones with Ar, on a learned potential. Where either cell lost an atom off its top, both lost as many in about 70%. The counts of broken bonds differed by 28% of their mean. Bonds are judged by distance."], "members": [{"member": "25 eV", "note": "In r²SCAN: The Ar is reflected, and keeps 0.77 eV (3.1% of its energy). Knocked off the top: H₂O (loose before the impact) and H₂O (loose before the impact). Once relaxed, atoms of the slab that have moved by over 1 Å: 1 H (it began 0.4 Å above the host's top). The furthest move is 1.11 Å. Bonds between its remaining atoms that are broken: none. New ones: none. Its own record lists a doubt.", "r²SCAN": 3.1}, {"member": "50 eV", "note": "In r²SCAN: The Ar is reflected, and keeps 1.22 eV (2.4% of its energy). Knocked off the top: H₂O (loose before the impact). Once relaxed, atoms of the slab that have moved by over 1 Å: 2 Si, 6 O, 1 F and 6 H (the deepest began 3.0 Å beneath the host's top). The furthest move is 4.55 Å. Bonds between its remaining atoms that are broken: 2 Si–O. New ones: 2 Si–O and 1 Si–F (1.66 to 1.76 Å). Its own record lists a doubt.", "r²SCAN": 2.4}]}, {"quantity": "the projectile's greatest depth beneath the host's highest atom, in Å", "methods_and_checks": ["Each value is from one trajectory of a neutral atom into a slab at rest, by Born–Oppenheimer dynamics in VASP in the functional that is named. It hasn't been checked against measurements."], "members": [{"member": "25 eV", "note": "Its own record lists a doubt.", "r²SCAN": -0.09}, {"member": "50 eV", "note": "Its own record lists a doubt.", "r²SCAN": 0.11}]}, {"quantity": "the greatest kinetic energy of any of the slab's atoms, in eV", "methods_and_checks": ["Each value is from one trajectory of a neutral atom into a slab at rest, by Born–Oppenheimer dynamics in VASP in the functional that is named. It hasn't been checked against measurements."], "members": [{"member": "25 eV", "note": "Its own record lists a doubt.", "r²SCAN": 7.7}, {"member": "50 eV", "note": "Its own record lists a doubt.", "r²SCAN": 12.9}]}, {"quantity": "the potential energy at the step with the greatest force on the projectile, in eV", "methods_and_checks": ["Single points in VASP on structures from one r²SCAN trajectory for each member, counted from the slab at rest and the projectile far away. All the methods share those structures, and what an impact leaves is partly chance, so their agreement doesn't make a jump between members a trend. No such energy has been checked against a measurement."], "members": [{"member": "25 eV", "note": "Its own record lists a doubt.", "r²SCAN": 9.47, "r²SCAN+rVV10": 9.3, "PBEsol": 8.97, "RPBE": 10.13}, {"member": "50 eV", "note": "Its own record lists a doubt.", "r²SCAN": 20.65, "r²SCAN+rVV10": 20.47, "PBEsol": 19.99, "RPBE": 21.46}], "agreement": {"margin": 0.2, "all methods": {"on_each_member's_sign": {"agree": 2, "disagree": 0}, "on_each_pair's_order": {"agree": 1, "disagree": 0}}, "r²SCAN+rVV10 against r²SCAN": {"on_each_member's_sign": {"agree": 2, "disagree": 0}, "on_each_pair's_order": {"agree": 1, "disagree": 0}, "mean_difference": -0.175, "mean_absolute_difference_as_percent_of_the_mean_size": 1.2, "mean_absolute_difference_in_changes_between_members_as_percent_of_their_mean_size": 0.1}, "PBEsol against r²SCAN": {"on_each_member's_sign": {"agree": 2, "disagree": 0}, "on_each_pair's_order": {"agree": 1, "disagree": 0}, "mean_difference": -0.58, "mean_absolute_difference_as_percent_of_the_mean_size": 3.9, "mean_absolute_difference_in_changes_between_members_as_percent_of_their_mean_size": 1.4}, "RPBE against r²SCAN": {"on_each_member's_sign": {"agree": 2, "disagree": 0}, "on_each_pair's_order": {"agree": 1, "disagree": 0}, "mean_difference": 0.735, "mean_absolute_difference_as_percent_of_the_mean_size": 4.9, "mean_absolute_difference_in_changes_between_members_as_percent_of_their_mean_size": 1.3}}}, {"quantity": "the lasting energy of the relaxed slab and of all that left it, in eV", "methods_and_checks": ["Single points in VASP on structures from one r²SCAN trajectory for each member, counted from the slab at rest and the projectile far away. All the methods share those structures, and what an impact leaves is partly chance, so their agreement doesn't make a jump between members a trend. No such energy has been checked against a measurement. The periodic cells are small, which can change what leaves and the damage. Such cells were tested against much larger ones with Ar, on a learned potential. Where either cell lost an atom off its top, both lost as many in about 70%. The counts of broken bonds differed by 28% of their mean. Bonds are judged by distance."], "members": [{"member": "25 eV", "note": "Its own record lists a doubt.", "r²SCAN": 1.22, "r²SCAN+rVV10": 1.42, "PBEsol": 1.44, "RPBE": 0.64}, {"member": "50 eV", "note": "Its own record lists a doubt.", "r²SCAN": 6.86, "r²SCAN+rVV10": 6.87, "PBEsol": 6.64, "RPBE": 6.88}], "agreement": {"margin": 0.3, "all methods": {"on_each_member's_sign": {"agree": 2, "disagree": 0}, "on_each_pair's_order": {"agree": 1, "disagree": 0}}, "r²SCAN+rVV10 against r²SCAN": {"on_each_member's_sign": {"agree": 2, "disagree": 0}, "on_each_pair's_order": {"agree": 1, "disagree": 0}, "mean_difference": 0.105, "mean_absolute_difference_as_percent_of_the_mean_size": 2.6, "mean_absolute_difference_in_changes_between_members_as_percent_of_their_mean_size": 3.4}, "PBEsol against r²SCAN": {"on_each_member's_sign": {"agree": 2, "disagree": 0}, "on_each_pair's_order": {"agree": 1, "disagree": 0}, "mean_difference": 0.0, "mean_absolute_difference_as_percent_of_the_mean_size": 5.4, "mean_absolute_difference_in_changes_between_members_as_percent_of_their_mean_size": 7.8}, "RPBE against r²SCAN": {"on_each_member's_sign": {"agree": 2, "disagree": 0}, "on_each_pair's_order": {"agree": 1, "disagree": 0}, "mean_difference": -0.28, "mean_absolute_difference_as_percent_of_the_mean_size": 7.4, "mean_absolute_difference_in_changes_between_members_as_percent_of_their_mean_size": 10.6}}}]}